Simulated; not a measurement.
{"formula": "Y3AlGe3", "space_group": "Cmcm", "property": "plasma frequency and Fermi velocity", "method": {"name": "r²SCAN", "program": "The DFT code and BoltzTraP2 26.3.1", "known_error": "In our tests on 28 metals, its plasma frequencies missed the measured ones by 13% in the median and were mostly too high, most of all in the magnets Fe and FeSn, at 1.7 and 2.6 times the measured."}, "notes": ["BoltzTraP2 interpolated the bands from 6314 irreducible k-points. The sums over the Fermi surface are at 300 K, without spin–orbit coupling. The plasma frequency is Drude's, unscreened. All electrons are taken to have one mean free path λ, which isn't calculated. Correlations that make electrons heavier are left out."], "structure": {"cell": {"a": 4.147, "b": 10.627, "c": 13.772}, "sites": [["Y", "4c", 0, 0.0183, 0.25], ["Y", "8f", 0, 0.3024, 0.1005], ["Al", "4a", 0, 0, 0], ["Ge", "4c", 0, 0.7447, 0.25], ["Ge", "8f", 0, 0.4091, 0.602]], "relaxed_in": "r²SCAN", "starting_structure": "a guess, made by putting other elements into another crystal's structure, and relaxing or resizing it with learned potentials"}, "values": {"plasma_frequency_eV": 3.11, "rms_fermi_velocity_1e5_m_per_s": 4.06, "resistivity_times_mean_free_path_1e-16_ohm_m2": 22.9, "lowest_plasma_frequency_eV": 2.68, "highest_plasma_frequency_eV": 3.44, "resistivity_times_mean_free_path_along_best_axis_1e-16_ohm_m2": 18.1, "resistivity_times_mean_free_path_along_worst_axis_1e-16_ohm_m2": 30.7}, "ground_state": {"method": "r²SCAN", "program": "dft", "energy_above_hull_meV_per_atom": 6, "magnetic_order": "none"}, "notes_on_the_results": {"notes": ["The plasma frequency is 3.44 eV along c, 3.16 along b and 2.68 along a, with a root mean square of 3.11. On their own k-mesh, these sums have 0.49 states per eV and atom at the Fermi level.", "The resistivity times λ is 18.1 × 10⁻¹⁶ Ω m² along c, 23.1 along b and 30.7 along a, with a harmonic mean of 22.9."]}, "run_times": {"this_property": ["r²SCAN single point with band energies, 15 runs (14 atoms, 180 k-points): from 13 s (bands at 60 k-points) to 82 s (bands at 1,579 k-points) on 16 vCPUs (AMD EPYC), summing to 10 min.", "BoltzTraP2, band interpolation and Boltzmann transport, 5 runs (14 atoms, 6 bands): from 2 s (60 irreducible k-points) to 36 s (2,320 irreducible k-points) on 4 vCPUs (AMD EPYC), summing to 50 s.", "BoltzTraP2, band interpolation and Boltzmann transport (14 atoms, 6 bands, 6,314 irreducible k-points): 2.6 min on 32 vCPUs (AMD EPYC).", "Together these used 4.2 vCPU-hours."]}}